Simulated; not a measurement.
{"material": "Pm-3m BaZrO₃(100) on P6₃/mmc LaSeF(10-10)", "family": "junctions of semiconductors and insulators", "design": {"substrate": "LaSeF", "film": "BaZrO3", "fit": 1}, "method": "One abrupt interface between two stoichiometric slabs in vacuum, at 0 K, with the film strained to the substrate. Indices are on the axes of each space group's standard setting. Each crystal was relaxed beforehand in r²SCAN+rVV10 in VASP. The learned potential PET-MAD ranked its faces and endings, and with D3 chose the arrangement, and but for magnetic metals and some other magnets set the film's thinning and inner displacements and each slab's far face, which DFT holds as they are. r²SCAN+rVV10 in our DFT code (PAW, 480 eV, dipole correction) relaxed up to 6 Å on each side of the interface, and the same atoms of each slab alone, for up to three pairs of endings. The values are those of the pair with the highest work of separation less the cost of its two cuts, which is the potential's less what the bare slabs gain in DFT. Band edges are those of the unstrained bulk crystals in HSE06, plus any spin–orbit shift from r²SCAN in VASP, lined up by the atoms' potentials in each slab's middle, and followed to the interface along any field there.", "check_against_measurements": {"summary": "The valence offsets were compared with published measurements on 103 pairs, whatever face was measured, and the conduction offsets on 40, many of them derived from measured gaps. They were 0.91 and 0.93 eV off (root mean square). Half of the valence offsets were within 0.38 eV, but 19 missed by over 1 eV, and the worst by 3.9 eV. Sorted afterwards, those with a face that is said to be made neutral by a partly filled plane, or with a warning of a field, did no better than predicting no change, and those with a gap of over 6 eV were about 1.2 eV off. The work and the dipole are unchecked. About a fifth of the library was added after this comparison: most of its magnets, ordered alloys and semimetals, every crystal of over 24 atoms, and those with Pr, Nd or a noble gas.", "properties": {"valence offset": {"bar": "missed, with a mean error in a change of 0.92 eV, against a bar of 0.35 and 1.76 for predicting no change", "least_change_taken_as_resolved": "0.95 eV"}, "conduction offset": {"bar": "missed, with a mean error in a change of 0.70 eV, against a bar of 0.35 and 1.42 for predicting no change", "least_change_taken_as_resolved": "0.95 eV"}}}, "warnings": ["Nothing tests how far the two crystals would react in time, or whether this interface could be grown. Other faces, endings or oxygen contents can give very different values."], "substrate": {"formula": "LaSeF", "space_group": "P6_3/mmc", "lattice_lengths_A": [4.205, 4.205, 8.193], "face": "(10-10)", "cells_in_the_ending": 1, "outer_planes_before_relaxing": "F, La at 1.2 Å, Se₂ at 2.4 Å", "on_the_relaxed_bare_face": "each element's outermost atom lies at a depth of 0.0 Å for F, 1.2 Å for La and 2.4 Å for Se", "hse06_gap_eV": 2.45, "r2scan_rvv10_gap_without_spin_orbit_coupling_eV": 2.08, "spin_orbit_coupling_included": true, "bare_ionisation_energy_eV": 5.4, "bare_electron_affinity_eV": 2.96}, "film": {"formula": "BaZrO3", "space_group": "Pm-3m", "lattice_lengths_A": [4.195, 4.195, 4.195], "face": "(100)", "cells_in_the_ending": 1, "outer_planes_before_relaxing": "BaO, ZrO₂ at 2.1 Å", "on_the_relaxed_bare_face": "each element's outermost atom lies at a depth of 0.0 Å for O, 0.1 Å for Ba and 2.1 Å for Zr", "note": "The lattice lengths are the unstrained crystal's, and the bare levels the strained film's.", "hse06_gap_eV": 4.68, "r2scan_rvv10_gap_without_spin_orbit_coupling_eV": 3.74, "spin_orbit_coupling_included": true, "bare_ionisation_energy_eV": 4.77, "bare_electron_affinity_eV": 0.09}, "fit": "2 cells of BaZrO₃(100) on 1 of LaSeF(10-10), with [010] along [1-210], in 34.5 Å² and 80 atoms; the film is strained by +0.2% and −2.3% in the plane and +0.7% along its normal", "values": {"valence_offset_eV": -0.8, "conduction_offset_eV": 1.43, "work_of_separation_J_per_m2": 0.94, "shortest_distance_across_A": 2.39, "interface_dipole_eV": -1.43, "alignment": "straddling (type I), with the lower conduction edge in LaSeF and the higher valence edge in LaSeF"}, "standard_errors": {}, "definitions": {"valence_offset_eV": "The film's valence edge less the substrate's.", "conduction_offset_eV": "The film's conduction edge less the substrate's.", "work_of_separation_J_per_m2": "The energy to part the interface into two relaxed slabs, with the film still strained.", "shortest_distance_across_A": "The shortest distance between an atom of the substrate and one of the film.", "interface_dipole_eV": "How far joining raises the film's levels against the substrate's, from where a common vacuum level puts them."}, "search": ["the learned potential PET-MAD, with D3's dispersion, relaxed 32 placings of 2 pairs of endings, and has a work of separation of 0.97 J/m² for this one", "LaSeF ends, before relaxing and in one cell of its face, in F, La at 1.2 Å, Se₂ at 2.4 Å", "BaZrO₃ ends, before relaxing and in one cell of its face, in BaO, ZrO₂ at 2.1 Å"], "other_endings": ["in the same DFT with BaZrO₃ ending in ZrO₂, BaO at 2.1 Å, which ranks 0.16 J/m² behind: valence offset −1.34 eV, conduction offset +0.89 eV, dipole −0.26 eV and work of separation 0.79 J/m², with a bare ionisation energy of 6.48 eV for BaZrO₃ and Zr–F nearest across (its joined cell's furthest atom, of O, moved 0.31 Å)"], "bonding": "shortest distance across 2.39 Å (O–La, the film's atom first); contacts within 1.17 times their covalent radii and 0.7 Å of both atoms' shortest: O–La 2.9 per nm² at 2.39 Å, Ba–F 5.8 per nm² at 2.66–2.70 Å", "structure": {"cell_A": [[4.205, 0.0, 0.0], [0.0, 8.193, 0.0], [0.0, 0.0, 53.76]], "symbols": "F La Se Se La F La F Se Se La F La F Se Se La F La F Se Se La F La F Se Se La F Zr O O Ba O Zr O O Ba O Zr O O Ba O Zr O O Ba O Zr O O Ba O Zr O O Ba O Zr O O Ba O Zr O O Ba O Zr O O Ba O Zr O O Ba O", "substrate_atoms": 30, "positions_from_the_learned_potential_A": [[0.0, 2.05, 7.12], [2.1, 2.05, 8.33], [0.0, 8.16, 9.49], [0.0, 4.13, 9.49], [2.1, 6.14, 10.68], [2.1, 2.05, 10.69], [0.0, 2.05, 11.9], [0.0, 6.14, 11.92], [2.1, 8.19, 13.12], [2.1, 4.1, 13.12], [4.21, 6.14, 14.34], [4.21, 2.05, 14.34], [2.1, 2.05, 15.55], [2.1, 6.14, 15.55], [4.21, 0.0, 16.77], [4.21, 4.1, 16.77], [2.1, 6.14, 17.98], [2.1, 2.05, 17.98], [0.0, 2.05, 19.19], [0.0, 6.14, 19.19], [2.1, 0.01, 20.42], [2.1, 4.09, 20.42], [0.0, 6.15, 21.61], [0.0, 2.04, 21.62], [2.1, 2.07, 22.86], [2.11, 6.16, 22.79], [4.2, 0.12, 24.14], [4.2, 4.0, 24.11], [2.11, 6.18, 25.21], [0.01, 6.1, 26.22], [2.11, 6.2, 46.52], [0.02, 6.2, 46.49], [2.12, 0.05, 46.64], [0.01, 0.05, 44.59], [2.12, 6.2, 44.53], [2.11, 6.2, 42.4], [0.02, 6.2, 42.4], [2.12, 0.05, 42.41], [0.01, 0.06, 40.31], [2.12, 6.2, 40.31], [2.12, 6.2, 38.2], [0.01, 6.2, 38.2], [2.12, 0.06, 38.2], [0.01, 0.06, 36.08], [2.12, 6.2, 36.08], [2.12, 6.2, 33.97], [0.01, 6.2, 33.97], [2.12, 0.06, 33.97], [0.01, 0.04, 31.88], [2.12, 6.18, 31.85], [2.12, 6.2, 29.68], [0.02, 6.18, 29.7], [2.12, 0.04, 29.81], [0.01, 0.14, 27.75], [2.12, 6.33, 27.58], [2.11, 2.1, 46.52], [0.02, 2.1, 46.49], [2.12, 4.15, 46.64], [0.01, 4.15, 44.59], [2.12, 2.1, 44.53], [2.11, 2.1, 42.4], [0.02, 2.1, 42.4], [2.12, 4.15, 42.41], [0.01, 4.15, 40.31], [2.12, 2.1, 40.31], [2.12, 2.1, 38.2], [0.01, 2.1, 38.2], [2.12, 4.15, 38.2], [0.01, 4.15, 36.08], [2.12, 2.1, 36.08], [2.12, 2.1, 33.97], [0.01, 2.1, 33.97], [2.12, 4.15, 33.97], [0.01, 4.16, 31.88], [2.12, 2.13, 31.89], [2.11, 2.09, 29.76], [0.02, 2.09, 29.81], [2.12, 4.15, 29.69], [0.01, 3.96, 27.76], [2.12, 2.08, 27.72]], "relaxed_positions_A": [[0.0, 2.05, 7.12], [2.1, 2.05, 8.33], [0.0, 8.16, 9.49], [0.0, 4.13, 9.49], [2.1, 6.14, 10.68], [2.1, 2.05, 10.69], [0.0, 2.05, 11.9], [0.0, 6.14, 11.92], [2.1, 8.19, 13.12], [2.1, 4.1, 13.12], [4.21, 6.14, 14.34], [4.21, 2.05, 14.34], [2.1, 2.05, 15.55], [2.1, 6.14, 15.55], [4.21, 0.0, 16.77], [4.21, 4.1, 16.77], [2.1, 6.14, 17.98], [2.1, 2.05, 17.98], [0.0, 2.05, 19.19], [0.0, 6.14, 19.19], [2.1, 0.01, 20.41], [2.1, 4.09, 20.41], [0.0, 6.15, 21.62], [0.0, 2.05, 21.61], [2.1, 2.06, 22.84], [2.11, 6.16, 22.78], [4.21, 0.12, 24.13], [4.21, 4.0, 24.11], [2.11, 6.17, 25.21], [0.01, 6.13, 26.22], [2.11, 6.18, 46.55], [0.01, 6.19, 46.52], [2.12, 0.04, 46.66], [0.01, 0.04, 44.62], [2.11, 6.19, 44.55], [2.11, 6.19, 42.42], [0.01, 6.19, 42.42], [2.12, 0.04, 42.44], [0.01, 0.04, 40.33], [2.11, 6.19, 40.33], [2.11, 6.19, 38.22], [0.01, 6.19, 38.22], [2.11, 0.04, 38.22], [0.01, 0.04, 36.11], [2.11, 6.19, 36.11], [2.11, 6.19, 33.99], [0.01, 6.19, 33.99], [2.11, 0.04, 33.99], [0.01, 0.03, 31.91], [2.11, 6.18, 31.87], [2.11, 6.18, 29.72], [0.01, 6.18, 29.73], [2.11, 0.03, 29.78], [0.01, 0.13, 27.78], [2.11, 6.25, 27.6], [2.11, 2.09, 46.55], [0.01, 2.09, 46.52], [2.12, 4.14, 46.66], [0.01, 4.14, 44.62], [2.11, 2.09, 44.55], [2.11, 2.09, 42.42], [0.01, 2.09, 42.42], [2.12, 4.14, 42.44], [0.01, 4.14, 40.33], [2.11, 2.09, 40.33], [2.11, 2.09, 38.22], [0.01, 2.09, 38.22], [2.11, 4.14, 38.22], [0.01, 4.14, 36.11], [2.11, 2.09, 36.11], [2.11, 2.09, 33.99], [0.01, 2.09, 33.99], [2.11, 4.14, 33.99], [0.01, 4.15, 31.91], [2.11, 2.1, 31.91], [2.11, 2.08, 29.78], [0.01, 2.09, 29.83], [2.11, 4.14, 29.74], [0.01, 3.98, 27.79], [2.11, 2.09, 27.74]], "largest_force_eV_per_A": 0.017}, "run_times": ["structure search with the learned potential PET-MAD and D3 (80 atoms): 189 s on 16 vCPUs (AMD EPYC).", "r²SCAN+rVV10 potentials and edges of a bulk crystal in our DFT code, 2 runs (5 to 6 atoms): 5 to 6 s each on 16 vCPUs (AMD EPYC).", "HSE06 band edges of a bulk crystal in our DFT code, 2 runs (5 to 6 atoms): 5 to 10 s each on 16 vCPUs (AMD EPYC).", "r²SCAN+rVV10 relaxation of a slab in our DFT code, 5 runs (30 to 80 atoms): 35 to 194 s each on 16 vCPUs (AMD EPYC, Intel Xeon).", "r²SCAN+rVV10 single point of a slab in our DFT code, 5 runs (30 to 80 atoms): 27 to 133 s each on 16 vCPUs (AMD EPYC)."]}